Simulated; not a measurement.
{"formula": "ThVN3", "space_group": "P1", "property": "orbital make-up of the electronic states", "method": {"name": "r²SCAN, with Löwdin's projections of the states", "program": "our DFT code", "known_error": "In our tests on 61 crystals, our DFT code and VASP agreed within 0.05 eV on a centre and 1 point on a share nine times in ten, but another choice of orbitals often changes a share by 10 to 60% of itself, and typically moves a centre by 0.1 eV, or by 0.3 for an early metal's d and 0.7 for a metal's p."}, "notes": ["Our DFT code projects the states on free atoms' orbitals, made orthogonal by Löwdin's method, and our own script averages over energy, so counts and shares are approximate.", "A shell's centre is the mean energy of the middle 80% of its filled states, over all its element's atoms, and its marks are the means around their 10% and 90% points. Its count includes its share of the bonds, so a formally empty shell has one too.", "What a shell has below the lowest energy that is counted, as in the 2s bands of N, O and F, is left out, so its count can be short.", "Energies are from the valence-band top, and states are counted down to −12 eV. A shell may have gaps between its marks, so its centre is a mean and needn't be a level. Weight in a distant band can pull a mark far out, and the centre too.", "The shares of the highest filled and the lowest empty state are means over any states that are degenerate with them. Those within 0.3 eV can differ, since a flatter band nearby can outweigh that state.", "In reality the 5f states of Th are much changed by spin–orbit coupling and by correlation, which are left out, so their figures are only a rough guide.", "The rest of the states lies in shells that aren't named, such as most elements' outer s, or in no orbital, as between the atoms. Most metals' empty p shells aren't projected on, so their neighbours' counts and shares take in part of that weight.", "The d shell of Th is wide enough to take in part of the neighbours' states, so its weight in the filled states can be too high.", "The f shell of Th is empty in the free atom, so its count is mixed in from other states, and its weight in the filled states depends much on the projection.", "r²SCAN puts the empty f levels of Th too low, so their share of the lowest empty states can be too high.", "These states are calculated without spin–orbit coupling, which would split Th 5f and Th 6d.", "The remaining notes are on the crystal's structure and ground state.", "The gap in r²SCAN is typically 20 to 30% too narrow, by our tests."], "values": {"filled_shells": {"Th 6d": {"electrons_per_atom": 1.5, "centre_eV": -3.29, "lower_mark_eV": -4.8, "upper_mark_eV": -1.1}, "Th 5f": {"electrons_per_atom": 0.7, "centre_eV": -1.95, "lower_mark_eV": -4.0, "upper_mark_eV": -0.5}, "V 3d": {"electrons_per_atom": 3.1, "centre_eV": -3.3, "lower_mark_eV": -4.7, "upper_mark_eV": -1.2}, "N 2p": {"electrons_per_atom": 3.9, "centre_eV": -2.67, "lower_mark_eV": -4.6, "upper_mark_eV": -0.6}}, "shares_within_0.3_eV_of_the_valence_band_top_percent": {"N 2p": 80, "V 3d": 6, "Th 5f": 5, "Th 6d": 4, "the rest": 5}, "shares_within_0.3_eV_of_the_conduction_band_bottom_percent": {"V 3d": 68, "N 2p": 17, "Th 5f": 8, "Th 6d": 5, "the rest": 3}, "shares_of_the_highest_filled_state_percent": {"N 2p": 84, "V 3d": 5, "Th 6d": 4, "Th 5f": 3, "the rest": 4}, "shares_of_the_lowest_empty_state_percent": {"V 3d": 66, "N 2p": 18, "Th 5f": 9, "Th 6d": 4, "the rest": 2}}, "structure": {"cell": {"a": 5.512, "b": 5.545, "c": 7.81, "alpha": 90.23, "beta": 90.4, "gamma": 90.1}, "sites": [["Th", "1a", 0, 0, 0], ["Th", "1a", 0.0006, 0.0747, 0.4994], ["Th", "1a", 0.4926, 0.5733, 0.4988], ["Th", "1a", 0.5075, 0.4957, 0.9986], ["V", "1a", 0.0309, 0.5342, 0.2402], ["V", "1a", 0.501, 0.0626, 0.7332], ["V", "1a", 0.5237, 0.0196, 0.2326], ["V", "1a", 0.989, 0.5646, 0.7344], ["N", "1a", 0.0619, 0.5413, 0.0116], ["N", "1a", 0.1907, 0.8157, 0.2963], ["N", "1a", 0.2021, 0.8114, 0.7183], ["N", "1a", 0.2691, 0.3264, 0.2945], ["N", "1a", 0.2875, 0.3114, 0.7218], ["N", "1a", 0.4221, 0.0348, 0.0125], ["N", "1a", 0.5601, 0.0193, 0.5093], ["N", "1a", 0.6927, 0.7418, 0.2226], ["N", "1a", 0.7119, 0.7253, 0.7889], ["N", "1a", 0.7701, 0.2361, 0.219], ["N", "1a", 0.7758, 0.2236, 0.7942], ["N", "1a", 0.92, 0.5121, 0.5122]], "relaxed_in": "r²SCAN", "starting_structure": "a guess, made by putting other elements into another crystal's structure, and relaxing or resizing it with learned potentials"}, "ground_state": {"method": "r²SCAN", "program": "our DFT code", "energy_above_hull_meV_per_atom": 0, "magnetic_order": "none"}, "run_times": {"this_property": ["Our DFT code, r²SCAN single point with density of states (20 atoms, 100 k-points, 700-point k-mesh for the density of states): 4.9 min on 16 vCPUs (Intel Xeon)."]}}